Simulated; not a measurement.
{"material": "P-4m2 Si₃Ge(112) [diamond structure (110)] on P-4m2 HgCdTe₂(100) [zincblende (110)]", "family": "junctions of semiconductors and insulators", "design": {"substrate": "HgCdTe2", "film": "Si3Ge", "fit": 1}, "method": "One abrupt interface between two stoichiometric slabs in vacuum, at 0 K, with the film strained to the substrate. Indices are on the axes of each space group's standard setting. Each crystal was relaxed beforehand in r²SCAN+rVV10 in VASP. The learned potential PET-MAD ranked its faces and endings, and with D3 chose the arrangement, and but for magnetic metals and some other magnets set the film's thinning and inner displacements and each slab's far face, which DFT holds as they are. r²SCAN+rVV10 in our DFT code (PAW, 480 eV, dipole correction) relaxed up to 6 Å on each side of the interface, and the same atoms of each slab alone, for up to three pairs of endings. The values are those of the pair with the highest work of separation less the cost of its two cuts, which is the potential's less what the bare slabs gain in DFT. Band edges are those of the unstrained bulk crystals in HSE06, plus any spin–orbit shift from r²SCAN in VASP, lined up by the atoms' potentials in each slab's middle, and followed to the interface along any field there.", "check_against_measurements": {"summary": "The valence offsets were compared with published measurements on 103 pairs, whatever face was measured, and the conduction offsets on 40, many of them derived from measured gaps. They were 0.91 and 0.93 eV off (root mean square). Half of the valence offsets were within 0.38 eV, but 19 missed by over 1 eV, and the worst by 3.9 eV. Sorted afterwards, those with a face that is said to be made neutral by a partly filled plane, or with a warning of a field, did no better than predicting no change, and those with a gap of over 6 eV were about 1.2 eV off. The work and the dipole are unchecked. About a fifth of the library was added after this comparison: most of its magnets, ordered alloys and semimetals, every crystal of over 24 atoms, and those with Pr, Nd or a noble gas.", "properties": {"valence offset": {"bar": "missed, with a mean error in a change of 0.92 eV, against a bar of 0.35 and 1.76 for predicting no change", "least_change_taken_as_resolved": "0.95 eV"}, "conduction offset": {"bar": "missed, with a mean error in a change of 0.70 eV, against a bar of 0.35 and 1.42 for predicting no change", "least_change_taken_as_resolved": "0.95 eV"}}}, "warnings": ["Spin–orbit coupling may close or invert HgCdTe₂'s gap, which these edges don't allow for, so they may be out by a few tenths of an eV.", "Under this face, HgCdTe₂'s ordered cell has planes with unlike shares of Hg and Cd, where a random alloy's are alike. So its bare levels and the values belong to this ordering and ending, and needn't be the alloy's.", "HgCdTe₂ is a small ordered cell, which stands for a crystal whose mixed atoms are usually disordered. Its gap and band edges may differ from a random one's by a few tenths of an eV.", "Si₃Ge is a small ordered cell, which stands for a crystal whose mixed atoms are usually disordered. Its gap and band edges may differ from a random one's by a few tenths of an eV.", "Nothing tests how far the two crystals would react in time, or whether this interface could be grown. Other faces, endings or oxygen contents can give very different values."], "caution": "Some of these results are doubtful; see the notes after them.", "substrate": {"formula": "HgCdTe2", "space_group": "P-4m2", "lattice_lengths_A": [4.609, 4.609, 6.555], "face": "(100)", "cells_in_the_ending": 1, "outer_planes_before_relaxing": "HgTe, CdTe at 2.3 Å", "on_the_relaxed_bare_face": "each element's outermost atom lies at a depth of 0.0 Å for Te, 0.8 Å for Hg and 2.4 Å for Cd", "hse06_gap_eV": 0.43, "r2scan_rvv10_gap_without_spin_orbit_coupling_eV": 0.29, "spin_orbit_coupling_included": true, "bare_ionisation_energy_eV": 5.21, "bare_electron_affinity_eV": 4.77}, "film": {"formula": "Si3Ge", "space_group": "P-4m2", "lattice_lengths_A": [3.868, 3.868, 5.496], "face": "(112)", "cells_in_the_ending": 1, "outer_planes_before_relaxing": "Si₃Ge, Si₃Ge at 2.0 Å", "on_the_relaxed_bare_face": "each element's outermost atom lies at a depth of 0.0 Å for Ge and 0.2 Å for Si", "note": "The lattice lengths are the unstrained crystal's, and the bare levels the strained film's.", "hse06_gap_eV": 0.82, "r2scan_rvv10_gap_without_spin_orbit_coupling_eV": 0.47, "spin_orbit_coupling_included": true, "bare_ionisation_energy_eV": 5.42, "bare_electron_affinity_eV": 4.6}, "fit": "2 cells of Si₃Ge(112) on 3 of HgCdTe₂(100), with [11-1] along [011], in 90.6 Å² and 164 atoms; the film is strained by +3.6% and +3.1% in the plane and −1.6% along its normal", "values": {"valence_offset_eV": 0.16, "conduction_offset_eV": 0.55, "work_of_separation_J_per_m2": 1.22, "shortest_distance_across_A": 2.42, "interface_dipole_eV": 0.37, "alignment": "staggered (type II), with the lower conduction edge in HgCdTe₂ and the higher valence edge in Si₃Ge"}, "standard_errors": {"valence_offset_eV": 0.2, "conduction_offset_eV": 0.2, "interface_dipole_eV": 0.2}, "definitions": {"valence_offset_eV": "The film's valence edge less the substrate's.", "conduction_offset_eV": "The film's conduction edge less the substrate's.", "work_of_separation_J_per_m2": "The energy to part the interface into two relaxed slabs, with the film still strained.", "shortest_distance_across_A": "The shortest distance between an atom of the substrate and one of the film.", "interface_dipole_eV": "How far joining raises the film's levels against the substrate's, from where a common vacuum level puts them.", "standard_errors": "Rough allowances for tied endings, a field in a slab, charge in r²SCAN's bands or a semimetal's gap on the k-mesh. They aren't statistical, and leave out the method's own error."}, "search": ["the learned potential PET-MAD, with D3's dispersion, relaxed 32 placings of 2 pairs of endings, and has a work of separation of 1.22 J/m² for this one", "HgCdTe₂ ends, before relaxing and in one cell of its face, in HgTe, CdTe at 2.3 Å", "Si₃Ge ends, before relaxing and in one cell of its face, in Si₃Ge, Si₃Ge at 2.0 Å", "HgCdTe₂'s indices are on its ordered cell's axes, and its (100) is the (110) face of its parent zincblende", "Si₃Ge's indices are on its ordered cell's axes, and its (112) is the (110) face of its parent diamond structure", "the far face of Si₃Ge, away from the interface, is capped with hydrogen, which the count of atoms includes"], "other_endings": ["in the same DFT with HgCdTe₂ ending in CdTe, HgTe at 2.3 Å, which ranks 0.17 J/m² behind: valence offset +0.52 eV, conduction offset +0.91 eV, dipole +0.84 eV and work of separation 1.05 J/m², with a bare ionisation energy of 5.10 eV for HgCdTe₂ and Si–Cd nearest across (its joined cell's furthest atom, of Cd, moved 1.34 Å; less sure, for charge in r²SCAN's own bands, a rearranged joined cell and the start of a reaction or of mixing)"], "bonding": "shortest distance across 2.42 Å (Si–Hg, the film's atom first); contacts within 1.17 times their covalent radii and 0.7 Å of both atoms' shortest: Si–Hg 3.3 per nm² at 2.42–2.51 Å, Ge–Te 1.1 per nm² at 2.59 Å, Si–Te 3.3 per nm² at 2.59–2.72 Å, Ge–Hg 1.1 per nm² at 2.66 Å", "structure": {"cell_A": [[4.609, 6.555, 0.0], [-9.218, 6.555, 0.0], [0.0, 0.0, 60.48]], "symbols": "Cd Te Hg Te Cd Te Hg Te Cd Te Hg Te Cd Te Hg Te Cd Te Hg Te Cd Te Hg Te Cd Te Hg Te Cd Te Hg Te Cd Te Hg Te Cd Te Hg Te Cd Te Hg Te Cd Te Hg Te Cd Te Hg Te Cd Te Hg Te Cd Te Hg Te Si Ge Si Si Si Ge Si Si Si Ge Si Si Si Ge Si Si Si Ge Si Si Si Ge Si Si Si Ge Si Si Si Ge Si Si Si Ge Si Si Si Ge Si Si Si Ge Si Si Si Ge Si Si H H H H Si Ge Si Si Si Ge Si Si Si Ge Si Si Si Ge Si Si Si Ge Si Si Si Ge Si Si Si Ge Si Si Si Ge Si Si Si Ge Si Si Si Ge Si Si Si Ge Si Si Si Ge Si Si H H H H", "substrate_atoms": 60, "positions_from_the_learned_potential_A": [[-2.3, 9.4, 8.35], [-4.61, 8.07, 7.53], [-4.61, 6.68, 9.96], [-6.91, 4.98, 10.12], [-2.3, 9.83, 12.38], [-4.61, 8.2, 12.38], [-4.61, 6.56, 14.68], [-2.3, 11.46, 14.68], [-2.3, 9.83, 16.99], [-4.61, 8.2, 16.99], [-4.61, 6.56, 19.29], [-2.3, 11.46, 19.29], [-2.3, 9.83, 21.6], [-4.61, 8.2, 21.6], [-4.61, 6.56, 23.9], [-2.3, 11.46, 23.9], [-2.58, 10.02, 26.25], [-4.68, 8.2, 26.23], [-4.13, 6.9, 28.72], [-5.9, 4.38, 28.56], [-6.91, 9.4, 8.35], [0.0, 1.51, 7.53], [0.0, 0.12, 9.96], [2.31, 4.98, 10.12], [2.3, 3.28, 12.38], [-0.0, 1.65, 12.38], [0.0, 0.0, 14.68], [2.3, 4.91, 14.68], [2.3, 3.28, 16.99], [-0.0, 1.65, 16.99], [0.0, 0.0, 19.29], [2.3, 4.91, 19.29], [2.3, 3.28, 21.6], [-0.0, 1.65, 21.6], [0.0, 0.0, 23.9], [2.3, 4.91, 23.9], [2.21, 3.23, 26.18], [-0.06, 1.58, 26.35], [0.39, 1.23, 29.13], [2.4, 4.52, 29.09], [-2.3, 2.85, 8.35], [0.0, 8.07, 7.53], [0.0, 6.68, 9.96], [-2.3, 4.98, 10.12], [-2.3, 3.28, 12.38], [0.0, 8.2, 12.38], [0.0, 6.56, 14.68], [-2.3, 4.91, 14.68], [-2.3, 3.28, 16.99], [0.0, 8.2, 16.99], [0.0, 6.56, 19.29], [-2.3, 4.91, 19.29], [-2.3, 3.28, 21.6], [0.0, 8.2, 21.6], [0.0, 6.56, 23.9], [-2.3, 4.91, 23.9], [-2.31, 3.26, 26.17], [-0.13, 8.45, 25.93], [-0.23, 7.79, 28.56], [-1.99, 5.07, 28.33], [-3.21, 7.35, 51.67], [-3.33, 4.94, 51.66], [-1.01, 8.24, 51.64], [-5.58, 4.07, 51.64], [0.21, 7.38, 49.82], [-4.46, 8.21, 49.81], [-6.76, 4.94, 49.79], [-2.13, 4.07, 49.78], [-5.56, 4.12, 47.92], [-1.0, 8.21, 47.9], [-3.29, 4.93, 47.89], [-3.3, 7.36, 47.88], [-2.1, 4.11, 46.01], [-6.76, 4.93, 46.0], [-4.45, 8.22, 45.99], [0.16, 7.36, 45.98], [-3.26, 7.38, 44.1], [-3.31, 4.93, 44.09], [-1.0, 8.21, 44.08], [-5.61, 4.08, 44.07], [0.19, 7.37, 42.2], [-4.47, 8.2, 42.19], [-6.76, 4.92, 42.17], [-2.15, 4.07, 42.16], [-5.58, 4.09, 40.29], [-1.02, 8.19, 40.28], [-3.31, 4.92, 40.27], [-3.31, 7.34, 40.25], [-2.13, 4.08, 38.38], [-6.78, 4.9, 38.37], [-4.47, 8.19, 38.36], [0.14, 7.33, 38.35], [-3.28, 7.35, 36.48], [-3.33, 4.9, 36.46], [-1.02, 8.18, 36.45], [-5.63, 4.05, 36.44], [0.13, 7.38, 34.55], [-4.44, 8.16, 34.54], [-6.72, 4.89, 34.52], [-2.22, 4.06, 34.47], [-5.63, 4.08, 32.53], [-1.01, 8.18, 32.55], [-3.3, 4.91, 32.46], [-3.35, 7.32, 32.53], [-1.79, 4.09, 30.7], [-2.54, 11.46, 30.75], [-4.77, 8.09, 30.78], [0.48, 7.32, 30.83], [-3.88, 7.82, 52.93], [-2.65, 4.45, 52.95], [-0.35, 7.82, 52.92], [-6.24, 4.52, 52.91], [1.39, 4.08, 51.67], [-7.94, 8.22, 51.66], [-5.62, 11.52, 51.64], [-0.98, 0.8, 51.64], [-4.4, 10.66, 49.82], [0.15, 4.93, 49.81], [-2.15, 1.66, 49.79], [-6.74, 7.35, 49.78], [-0.95, 0.84, 47.92], [-5.61, 11.49, 47.9], [-7.9, 8.21, 47.89], [1.31, 4.08, 47.88], [-6.71, 7.39, 46.01], [-2.15, 1.66, 46.0], [0.16, 4.94, 45.99], [-4.45, 10.64, 45.98], [1.35, 4.1, 44.1], [-7.92, 8.2, 44.09], [-5.6, 11.49, 44.08], [-1.0, 0.8, 44.07], [-4.42, 10.65, 42.2], [0.14, 4.92, 42.19], [-2.15, 1.65, 42.17], [-6.76, 7.35, 42.16], [-0.97, 0.81, 40.29], [-5.63, 11.47, 40.28], [-7.92, 8.19, 40.27], [1.3, 4.06, 40.25], [-6.73, 7.36, 38.38], [-2.17, 1.63, 38.37], [0.14, 4.91, 38.36], [-4.47, 10.61, 38.35], [1.33, 4.07, 36.48], [-7.94, 8.17, 36.46], [-5.63, 11.46, 36.45], [-1.02, 0.77, 36.44], [-4.38, 10.63, 34.6], [0.07, 4.92, 34.59], [-2.22, 1.64, 34.57], [-6.72, 7.3, 34.57], [-0.99, 0.85, 32.74], [-5.63, 11.48, 32.76], [-7.97, 8.17, 32.8], [1.38, 4.0, 32.82], [-7.03, 7.33, 30.84], [-1.84, 1.64, 30.65], [0.47, 4.95, 30.91], [-4.82, 10.47, 30.75], [0.73, 4.55, 52.93], [-7.26, 7.72, 52.95], [-4.96, 11.09, 52.92], [-1.63, 1.25, 52.91]], "relaxed_positions_A": [[-2.3, 9.4, 8.35], [-4.61, 8.07, 7.53], [-4.61, 6.68, 9.96], [-6.91, 4.98, 10.12], [-2.3, 9.83, 12.38], [-4.61, 8.2, 12.38], [-4.61, 6.56, 14.68], [-2.3, 11.46, 14.68], [-2.3, 9.83, 16.99], [-4.61, 8.2, 16.99], [-4.61, 6.56, 19.29], [-2.3, 11.46, 19.29], [-2.3, 9.83, 21.6], [-4.61, 8.2, 21.6], [-4.61, 6.56, 23.9], [-2.3, 11.46, 23.9], [-2.6, 10.05, 26.3], [-4.69, 8.23, 26.19], [-4.06, 6.95, 28.67], [-5.85, 4.39, 28.57], [-6.91, 9.4, 8.35], [0.0, 1.51, 7.53], [0.0, 0.12, 9.96], [2.31, 4.98, 10.12], [2.3, 3.28, 12.38], [0.0, 1.65, 12.38], [0.0, 0.0, 14.68], [2.3, 4.91, 14.68], [2.3, 3.28, 16.99], [0.0, 1.65, 16.99], [0.0, 0.0, 19.29], [2.3, 4.91, 19.29], [2.3, 3.28, 21.6], [0.0, 1.65, 21.6], [0.0, 0.0, 23.9], [2.3, 4.91, 23.9], [2.16, 3.22, 26.23], [-0.06, 1.52, 26.34], [0.32, 1.23, 29.18], [2.44, 4.58, 29.06], [-2.3, 2.85, 8.35], [0.0, 8.07, 7.53], [0.0, 6.68, 9.96], [-2.3, 4.98, 10.12], [-2.3, 3.28, 12.38], [0.0, 8.2, 12.38], [0.0, 6.56, 14.68], [-2.3, 4.91, 14.68], [-2.3, 3.28, 16.99], [0.0, 8.2, 16.99], [0.0, 6.56, 19.29], [-2.3, 4.91, 19.29], [-2.3, 3.28, 21.6], [0.0, 8.2, 21.6], [0.0, 6.56, 23.9], [-2.3, 4.91, 23.9], [-2.31, 3.19, 26.16], [-0.16, 8.44, 25.9], [-0.19, 7.73, 28.52], [-1.97, 5.04, 28.27], [-3.21, 7.36, 51.67], [-3.33, 4.95, 51.65], [-1.0, 8.25, 51.64], [-5.58, 4.08, 51.64], [0.22, 7.39, 49.81], [-4.45, 8.22, 49.81], [-6.75, 4.95, 49.79], [-2.13, 4.08, 49.77], [-5.55, 4.12, 47.92], [-1.0, 8.22, 47.9], [-3.29, 4.94, 47.89], [-3.29, 7.36, 47.87], [-2.1, 4.12, 46.01], [-6.75, 4.94, 45.99], [-4.44, 8.23, 45.98], [0.17, 7.37, 45.97], [-3.25, 7.39, 44.1], [-3.3, 4.94, 44.09], [-0.99, 8.22, 44.08], [-5.6, 4.09, 44.06], [0.2, 7.38, 42.19], [-4.46, 8.21, 42.18], [-6.75, 4.93, 42.17], [-2.15, 4.08, 42.16], [-5.57, 4.1, 40.28], [-1.01, 8.2, 40.27], [-3.3, 4.92, 40.26], [-3.3, 7.35, 40.25], [-2.12, 4.09, 38.38], [-6.78, 4.91, 38.36], [-4.46, 8.19, 38.35], [0.15, 7.34, 38.34], [-3.28, 7.36, 36.47], [-3.32, 4.91, 36.46], [-1.01, 8.19, 36.45], [-5.62, 4.06, 36.43], [0.12, 7.39, 34.53], [-4.43, 8.18, 34.53], [-6.71, 4.89, 34.51], [-2.22, 4.07, 34.46], [-5.64, 4.08, 32.51], [-1.02, 8.19, 32.53], [-3.3, 4.93, 32.44], [-3.35, 7.34, 32.52], [-1.8, 4.1, 30.68], [-2.54, 11.49, 30.74], [-4.74, 8.09, 30.74], [0.47, 7.32, 30.81], [-3.87, 7.83, 52.92], [-2.65, 4.45, 52.94], [-0.34, 7.82, 52.91], [-6.23, 4.53, 52.9], [1.4, 4.09, 51.67], [-7.93, 8.23, 51.65], [-5.61, 11.53, 51.64], [-0.97, 0.8, 51.64], [-4.39, 10.67, 49.81], [0.16, 4.94, 49.81], [-2.14, 1.67, 49.79], [-6.74, 7.36, 49.77], [-0.94, 0.85, 47.92], [-5.61, 11.5, 47.9], [-7.9, 8.22, 47.89], [1.32, 4.09, 47.87], [-6.71, 7.4, 46.01], [-2.15, 1.67, 45.99], [0.17, 4.95, 45.98], [-4.44, 10.65, 45.97], [1.35, 4.11, 44.1], [-7.91, 8.21, 44.09], [-5.6, 11.5, 44.08], [-0.99, 0.81, 44.06], [-4.41, 10.66, 42.19], [0.15, 4.93, 42.18], [-2.15, 1.65, 42.17], [-6.76, 7.36, 42.16], [-0.96, 0.82, 40.28], [-5.62, 11.48, 40.27], [-7.91, 8.2, 40.26], [1.3, 4.07, 40.25], [-6.73, 7.37, 38.38], [-2.17, 1.64, 38.36], [0.15, 4.92, 38.35], [-4.46, 10.62, 38.34], [1.33, 4.08, 36.47], [-7.93, 8.18, 36.46], [-5.62, 11.46, 36.45], [-1.01, 0.78, 36.43], [-4.37, 10.63, 34.58], [0.07, 4.93, 34.58], [-2.21, 1.64, 34.55], [-6.71, 7.31, 34.57], [-0.98, 0.86, 32.72], [-5.63, 11.5, 32.75], [-7.94, 8.16, 32.77], [1.38, 4.0, 32.81], [-7.02, 7.36, 30.78], [-1.87, 1.67, 30.64], [0.48, 4.95, 30.9], [-4.81, 10.47, 30.74], [0.74, 4.55, 52.92], [-7.26, 7.73, 52.94], [-4.95, 11.1, 52.91], [-1.62, 1.25, 52.9]], "largest_force_eV_per_A": 0.01}, "notes_on_the_results": {"warnings": ["In r²SCAN's narrower gaps the two crystals' bands overlap, so charge that passes between them may make the offsets too small.", "The joined cell has rearranged, moving an atom of Hg in HgCdTe₂ by 1.4 Å, and another search could end elsewhere.", "The crystals have begun to react or mix, and the values include that. These atoms have lost at least half of their shortest bonds to their own crystal, and are bonded to the other: 1 Hg of HgCdTe₂ (from Te to Si) and 1 Te of HgCdTe₂ (from Hg to Si)."]}, "run_times": ["structure search with the learned potential PET-MAD and D3 (164 atoms): 365 s on 16 vCPUs (AMD EPYC).", "r²SCAN+rVV10 potentials and edges of a bulk crystal in our DFT code, 2 runs (4 atoms): 4 s each on 16 vCPUs (AMD EPYC).", "HSE06 band edges of a bulk crystal in our DFT code, 2 runs (4 atoms): 7 to 8 s each on 16 vCPUs (AMD EPYC).", "r²SCAN+rVV10 relaxation of a slab in our DFT code, 5 runs (60 to 164 atoms): 73 to 420 s each on 16 vCPUs (AMD EPYC, Intel Xeon).", "r²SCAN+rVV10 single point of a slab in our DFT code, 5 runs (60 to 164 atoms): 40 to 422 s each on 16 vCPUs (AMD EPYC)."]}